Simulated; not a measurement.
{"formula": "RaNbO3", "space_group": "Pm-3m", "property": "Bader charges", "method": {"name": "r²SCAN, with Bader's analysis of the density", "program": "our DFT code", "known_error": "In our tests on over 100 crystals, our DFT code's and VASP's mean charges of an element differed by 0.01 e in the median, and by about 0.3 e at most, in perchlorates, where our DFT code's match a calculation with all the electrons."}, "notes": ["A Bader charge is not an oxidation state: in a salt it's usually smaller, and in an alloy it also counts how the atoms share the space.", "Our own script averages the atoms' charges, and gives any maximum of the density on a bond between two like atoms of a non-metal or metalloid to those atoms.", "Electrons between the atoms, as in an electride, count as an atom's unless the density has a maximum there.", "The values leave out spin–orbit coupling.", "The remaining notes are on the crystal's structure and ground state.", "Nearly all the compounds of Ra from which the hull is built are copies of like elements' compounds, so a missing competing phase is likelier than usual."], "values": {"mean_charges_e": {"Ra": 1.6, "Nb": 2.45, "O": -1.35}, "mean_basin_volumes_Å3": {"Ra": 23.5, "Nb": 10.2, "O": 12.5}}, "structure": {"cell": {"a": 4.145}, "sites": [["Ra", "1a", 0, 0, 0], ["Nb", "1b", 0.5, 0.5, 0.5], ["O", "3c", 0, 0.5, 0.5]], "relaxed_in": "r²SCAN", "starting_structure": "a guess, made by putting other elements into another crystal's structure, with its cell estimated from like compounds, by learned potentials and a fit to DFT's volumes"}, "ground_state": {"method": "r²SCAN", "program": "our DFT code", "energy_above_hull_meV_per_atom": 0, "magnetic_order": "none"}, "run_times": {"this_property": ["Our DFT code, r²SCAN single point with Bader charges (5 atoms, 1,372 k-points): 9 s on 4 vCPUs (Intel Xeon)."]}}